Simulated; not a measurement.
{"series": "Adsorption of the hydrides of Si, P, S and Cl on β-Si₃N₄(10-10) with 4.5 NH₂ and 4.5 NH per nm²", "what_changes": "the element", "about": "These values are gathered from the members' own records, and the series may have further members that aren't given here. A pair of members is compared in the methods that have both. The methods disagree on it if two put it in opposite orders, each by more than any stated margin, and it's otherwise too close to tell if one is within that margin. Signs are counted likewise. A percentage is null where the mean size is within the margin. Agreement between methods doesn't show that they're right.", "quantities": [{"quantity": "adsorption energy, in eV", "methods_and_checks": ["Plane-wave PAW DFT, with one adsorbate in a periodic slab's cell. A learned potential proposed the poses, r²SCAN+rVV10 relaxed the best, and the other functionals took its lowest structure, which they relaxed again on metals and left as it was elsewhere, so another form may be lower in them. Each value is for the lowest structure found in which the adsorbate stays whole, counted from the clean slab and the free adsorbate, and is negative for binding. A member that reacted in every start, or in effect in its lowest structure, is missing. Reactions weren't searched for and no barrier was calculated, so a member with no remark on a lower product may be only metastable too. Members can also differ in their cell, as each one's coverage shows, and unlike surfaces in their slab's thickness and in how fully they're ended."], "members": [{"member": "SiH4", "note": "0.8 per nm²; no bond to the surface; its class is unchecked against measurements", "r²SCAN+rVV10": -0.29, "rev-vdW-DF2": -0.28, "RPBE-D3": -0.31, "HSE06-D3": -0.39, "ωB97M-V": -0.33}, {"member": "PH3", "note": "0.8 per nm²; no bond to the surface; its class is unchecked against measurements", "r²SCAN+rVV10": -0.32, "rev-vdW-DF2": -0.31, "RPBE-D3": -0.34, "HSE06-D3": -0.42, "ωB97M-V": -0.34}, {"member": "H2S", "note": "0.8 per nm²; hydrogen-bonded; its class is unchecked against measurements", "r²SCAN+rVV10": -0.44, "rev-vdW-DF2": -0.44, "RPBE-D3": -0.47, "HSE06-D3": -0.52, "ωB97M-V": -0.38}, {"member": "HCl", "note": "0.8 per nm²; no bond to the surface; the search also met a lower product of a reaction, at -1.52 eV in r²SCAN+rVV10; its class is unchecked against measurements", "r²SCAN+rVV10": -0.21, "rev-vdW-DF2": -0.21, "RPBE-D3": -0.22, "HSE06-D3": -0.25, "ωB97M-V": -0.22}], "agreement": {"margin": 0.05, "all methods": {"on_each_member's_sign": {"agree": 4, "disagree": 0}, "on_each_pair's_order": {"agree": 3, "disagree": 0, "too_close_to_tell": 3}}, "rev-vdW-DF2 against r²SCAN+rVV10": {"on_each_member's_sign": {"agree": 4, "disagree": 0}, "on_each_pair's_order": {"agree": 5, "disagree": 0, "too_close_to_tell": 1}, "mean_difference": 0.005, "mean_absolute_difference_as_percent_of_the_mean_size": 1.6, "mean_absolute_difference_in_changes_between_members_as_percent_of_their_mean_size": 5.6}, "RPBE-D3 against r²SCAN+rVV10": {"on_each_member's_sign": {"agree": 4, "disagree": 0}, "on_each_pair's_order": {"agree": 5, "disagree": 0, "too_close_to_tell": 1}, "mean_difference": -0.02, "mean_absolute_difference_as_percent_of_the_mean_size": 6.3, "mean_absolute_difference_in_changes_between_members_as_percent_of_their_mean_size": 8.3}, "HSE06-D3 against r²SCAN+rVV10": {"on_each_member's_sign": {"agree": 4, "disagree": 0}, "on_each_pair's_order": {"agree": 5, "disagree": 0, "too_close_to_tell": 1}, "mean_difference": -0.08, "mean_absolute_difference_as_percent_of_the_mean_size": 25.4, "mean_absolute_difference_in_changes_between_members_as_percent_of_their_mean_size": 27.8}, "ωB97M-V against r²SCAN+rVV10": {"on_each_member's_sign": {"agree": 4, "disagree": 0}, "on_each_pair's_order": {"agree": 3, "disagree": 0, "too_close_to_tell": 3}, "mean_difference": -0.0025, "mean_absolute_difference_as_percent_of_the_mean_size": 10.3, "mean_absolute_difference_in_changes_between_members_as_percent_of_their_mean_size": 43.1}}}]}